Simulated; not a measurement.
{"series": "Pairs of C on a site of O with a defect on a site of O in monoclinic ZrO2, at the charge 0", "what_changes": "the partner", "about": "These values are gathered from the members' own records, and the series may have further members that aren't given here. A pair of members is compared in the methods that have both. The methods disagree on it if two put it in opposite orders, each by more than any stated margin, and it's otherwise too close to tell if one is within that margin. Signs are counted likewise. A percentage is null where the mean size is within the margin. Agreement between methods doesn't show that they're right.", "quantities": [{"quantity": "the relaxation volume, in Å³", "methods_and_checks": ["Plane-wave PAW DFT, from supercells' stresses, with each method on its own lattice. Against measurements, and as a share of their mean size, HSE06 missed the volumes of 12 dopants in Si, Ge, GaAs and diamond by 20% on average, the pressure shifts of 16 levels in Si, Ge, GaAs and InP by 19%, and the traceless dipoles of 6 defects in Si and diamond by 26%, with every clear sign right. Most of those levels' shifts are largely the band's own. No other host was checked, and so no oxide or nitride."], "members": [{"member": "C on a site of O", "HSE06": 8.6, "DD-r²SCAN": 9.4, "r²SCAN": 9.2}, {"member": "a vacancy of O", "HSE06": 4.1, "DD-r²SCAN": 6.2, "r²SCAN": 6.0}], "agreement": {"margin": 0.7, "all methods": {"on_each_member's_sign": {"agree": 2, "disagree": 0}, "on_each_pair's_order": {"agree": 1, "disagree": 0}}, "DD-r²SCAN against HSE06": {"on_each_member's_sign": {"agree": 2, "disagree": 0}, "on_each_pair's_order": {"agree": 1, "disagree": 0}, "mean_difference": 1.45, "mean_absolute_difference_as_percent_of_the_mean_size": 22.8, "mean_absolute_difference_in_changes_between_members_as_percent_of_their_mean_size": 28.9}, "r²SCAN against HSE06": {"on_each_member's_sign": {"agree": 2, "disagree": 0}, "on_each_pair's_order": {"agree": 1, "disagree": 0}, "mean_difference": 1.25, "mean_absolute_difference_as_percent_of_the_mean_size": 19.7, "mean_absolute_difference_in_changes_between_members_as_percent_of_their_mean_size": 28.9}}}]}